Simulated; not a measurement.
{"material": "Fd-3m PrMg₂(111) on I4/m CsAgO(100)", "family": "metals on semiconductors and insulators", "design": {"substrate": "CsAgO", "film": "PrMg2", "fit": 1}, "method": "One abrupt interface between two stoichiometric slabs in vacuum, at 0 K, with the film strained to the substrate. Indices are on the axes of each space group's standard setting. Each crystal was relaxed beforehand in r²SCAN+rVV10 in VASP. The learned potential PET-MAD ranked its faces and endings, and with D3 chose the arrangement, and but for magnetic metals and some other magnets set the film's thinning and inner displacements and each slab's far face, which DFT holds as they are. r²SCAN+rVV10 in our DFT code (PAW, 480 eV, dipole correction) relaxed up to 6 Å on each side of the interface, and the same atoms of each slab alone, for up to three pairs of endings. The values are those of the pair with the highest work of separation less the cost of its two cuts, which is the potential's less what the bare slabs gain in DFT. Band edges are those of the unstrained bulk crystals in HSE06, plus any spin–orbit shift from r²SCAN in VASP, lined up by the atoms' potentials in each slab's middle, and followed to the interface along any field there.", "check_against_measurements": {"summary": "The barriers were compared with published measurements on 249 pairs, whatever face was measured and with a pair's two barriers related by its measured gap, and were 0.45 eV off for electrons and 0.53 for holes (root mean square), with the largest misses on wide gaps. Their differences between two substrates under one metal beat predicting none, though for electrons only narrowly without the gaps of over 5 eV, but those between two metals on one substrate didn't: they were 0.44 eV off against 0.38, though 70% of those measured at 0.2 eV or more had the right sign. The works were compared with those of 62 pairs, mostly from liquid drops on ceramics or glass and then raised by 28% (the median by which the solid metals' calculated surface energies exceed their liquids' measured surface tensions), and were 0.76 J/m² too high on average, most of all on nitrides, SiC and diamond, and their differences were worse than predicting none (1.04 against 0.54 J/m²). The dipole is unchecked. Where two metals' barriers were calculated to differ by 0.65 eV or more, the measured difference was typically a third of that, so a ranking of metals is the calculation's, and may not hold in real contacts. The 25 electron barriers that were calculated at 0.6 eV or less, with 1.5 eV or more for holes, were 0.5 eV too low on average. About a fifth of the library was added after this comparison: most of its magnets, ordered alloys and semimetals, every crystal of over 24 atoms, and those with Pr, Nd or a noble gas. Eleven electron barriers with those metals, seven of them Cr's, were then 0.77 eV off, or 0.43 without Cr on BN, which was 2.2 eV too low. Three more were stopped unfinished.", "properties": {"electron barrier": {"bar": "missed, with an error in a change of substrate of 0.63 eV, against a bar of 0.40 and 1.31 for predicting no change", "least_change_taken_as_resolved": "0.65 eV"}, "hole barrier": {"bar": "missed, with an error in a change of substrate of 0.80 eV, against a bar of 0.40 and 1.71 for predicting no change", "least_change_taken_as_resolved": "0.8 eV"}}, "failed": {"a barrier's change between two metals on one substrate": "an error of 0.44 eV, against a bar of 0.40 and 0.38 for predicting no change", "work of separation": "an error in a change of 1.04 J/m², against a bar of 0.45 and 0.54 for predicting no change"}}, "known_limit": "Against measurements of liquid metals on crystals with a gap, this method's works of separation did worse than predicting no change. They are those of ideal, clean faces, and can be many times the measured ones, above all on diamond, SiC and nitrides. Our DFT code often warns that a k-mesh, which is shifted off Γ, lacks the crystal's symmetry. For 107 bulk crystals with that warning, the HSE06 gaps were within 0.1 eV of VASP's. Its effect on the slabs is untested.", "warnings": ["The 4f electrons of Pr are held in the core, as for a trivalent atom, by pslibrary's PAW files with an added f projector that was set by agreement with VASP.", "Nothing tests how far the two crystals would react in time, or whether this interface could be grown. Other faces, endings or oxygen contents can give very different values."], "caution": "Some of these results are doubtful; see the notes after them.", "substrate": {"formula": "CsAgO", "space_group": "I4/m", "lattice_lengths_A": [10.12, 10.12, 6.149], "face": "(100)", "cells_in_the_ending": 1, "outer_planes_before_relaxing": "CsO, Ag₂ at 1.6 Å", "on_the_relaxed_bare_face": "each element's outermost atom lies at a depth of 0.0 Å for Cs, 0.4 Å for O and 1.8 Å for Ag", "hse06_gap_eV": 2.73, "r2scan_rvv10_gap_without_spin_orbit_coupling_eV": 1.8, "spin_orbit_coupling_included": true, "bare_ionisation_energy_eV": 3.77, "bare_electron_affinity_eV": 1.03}, "film": {"formula": "PrMg2", "space_group": "Fd-3m", "lattice_lengths_A": [8.689, 8.689, 8.689], "face": "(111)", "cells_in_the_ending": 1, "outer_planes_before_relaxing": "Pr, Mg at 0.6 Å, Pr at 1.3 Å", "on_the_relaxed_bare_face": "each element's outermost atom lies at a depth of 0.0 Å for Pr and 0.4 Å for Mg", "note": "The lattice lengths are the unstrained crystal's, and the bare levels the strained film's.", "bare_work_function_eV": 3.26}, "fit": "2 cells of PrMg₂(111) on 1 of CsAgO(100), with [10-1] along [001], in 62.2 Å² and 84 atoms; the film is strained by +0.1% and −4.9% in the plane and +1.9% along its normal", "values": {"electron_barrier_eV": 0.06, "hole_barrier_eV": 2.67, "work_of_separation_J_per_m2": 1.83, "shortest_distance_across_A": 2.0, "interface_dipole_eV": 2.16}, "standard_errors": {"electron_barrier_eV": 0.2, "hole_barrier_eV": 0.2, "interface_dipole_eV": 0.2}, "definitions": {"electron_barrier_eV": "The substrate's conduction edge less the Fermi level.", "hole_barrier_eV": "The Fermi level less the substrate's valence edge.", "work_of_separation_J_per_m2": "The energy to part the interface into two relaxed slabs, with the film still strained.", "shortest_distance_across_A": "The shortest distance between an atom of the substrate and one of the film.", "interface_dipole_eV": "How far joining raises the film's levels against the substrate's, from where a common vacuum level puts them.", "standard_errors": "Rough allowances for tied endings, a field in a slab, charge in r²SCAN's bands or a semimetal's gap on the k-mesh. They aren't statistical, and leave out the method's own error."}, "search": ["the learned potential PET-MAD, with D3's dispersion, relaxed 32 placings of 2 pairs of endings, and has a work of separation of 1.98 J/m² for this one", "CsAgO ends, before relaxing and in one cell of its face, in CsO, Ag₂ at 1.6 Å", "PrMg₂ ends, before relaxing and in one cell of its face, in Pr, Mg at 0.6 Å, Pr at 1.3 Å", "the potential has no spin, and was given La in place of Pr"], "other_endings": ["in the same DFT with PrMg₂ ending in Mg₃, Pr at 1.9 Å, Mg at 2.5 Å, which ranks 0.69 J/m² behind: electron barrier 0.48 eV, hole barrier 2.26 eV, dipole +2.41 eV and work of separation 1.19 J/m², with a bare work function of 3.92 eV for PrMg₂ and Mg–O nearest across (its joined cell's furthest atom, of Cs, moved 1.41 Å; less sure, for a rearranged joined cell and the start of a reaction or of mixing)"], "bonding": "shortest distance across 2.00 Å (Mg–O, the film's atom first); contacts within 1.17 times their covalent radii and 0.7 Å of both atoms' shortest: Mg–O 1.6 per nm² at 2.00 Å, Pr–O 4.8 per nm² at 2.19–2.27 Å, Mg–Ag 3.2 per nm² at 2.71–3.09 Å, Pr–Ag 1.6 per nm² at 2.86 Å", "structure": {"cell_A": [[6.149, 0.0, 0.0], [0.0, 10.12, 0.0], [0.0, 0.0, 50.4]], "symbols": "Cs O Ag Ag O Cs Cs O Ag Ag Cs O O Cs Ag Ag O Cs Cs O Ag Ag Cs O O Cs Ag Ag O Cs Cs O Ag Ag Cs O O Cs Ag Ag O Cs Cs O Ag Ag O Cs Mg Mg Mg Pr Mg Pr Mg Mg Mg Pr Mg Pr Mg Mg Mg Pr Mg Pr Mg Mg Mg Pr Mg Pr Mg Mg Mg Pr Mg Pr Mg Mg Mg Pr Mg Pr", "substrate_atoms": 48, "positions_from_the_learned_potential_A": [[3.07, 5.05, 7.29], [6.15, 5.06, 7.78], [6.14, 6.53, 9.19], [0.0, 3.6, 9.19], [6.15, 7.93, 10.66], [3.07, 8.15, 10.61], [3.08, 1.96, 10.62], [6.14, 2.19, 10.67], [6.15, 6.51, 12.12], [6.15, 3.62, 12.11], [0.0, 10.12, 12.5], [3.07, 10.11, 12.75], [6.14, 5.06, 13.56], [3.07, 5.07, 13.67], [3.07, 1.44, 14.21], [3.07, 8.67, 14.22], [3.07, 2.89, 15.66], [6.15, 3.06, 15.66], [0.0, 7.06, 15.67], [3.07, 7.23, 15.68], [3.07, 1.45, 17.11], [3.07, 8.68, 17.12], [3.07, 5.05, 17.67], [0.0, 5.05, 17.83], [3.07, 0.01, 18.56], [6.15, 0.01, 18.73], [0.0, 6.5, 19.27], [0.0, 3.61, 19.28], [0.0, 7.95, 20.72], [3.07, 8.12, 20.72], [3.07, 2.0, 20.73], [0.0, 2.17, 20.74], [0.0, 6.51, 22.17], [6.15, 3.62, 22.18], [6.05, 10.11, 22.64], [2.87, 0.19, 23.19], [0.03, 5.06, 23.64], [3.15, 5.11, 24.07], [3.01, 1.45, 24.77], [3.02, 8.76, 24.54], [3.23, 2.56, 26.51], [0.04, 3.03, 25.55], [0.14, 6.78, 25.81], [3.39, 7.35, 25.94], [0.08, 4.25, 28.73], [2.85, 7.14, 28.07], [0.16, 9.33, 29.63], [5.06, 9.93, 27.02], [3.78, 0.07, 43.11], [0.74, 0.07, 43.11], [2.26, 7.66, 43.07], [5.33, 7.71, 41.19], [2.26, 9.31, 40.58], [5.34, 0.79, 40.05], [0.73, 8.43, 38.05], [3.81, 8.44, 38.05], [2.27, 0.85, 38.05], [5.34, 0.93, 36.08], [5.34, 7.59, 35.49], [2.26, 9.14, 34.94], [3.79, 6.74, 32.92], [0.77, 6.74, 32.94], [5.32, 9.22, 32.99], [2.16, 9.31, 30.67], [2.24, 5.81, 30.35], [5.42, 7.26, 29.85], [0.7, 5.13, 43.11], [3.81, 5.13, 43.11], [5.33, 2.6, 43.07], [2.26, 2.65, 41.19], [5.34, 4.25, 40.58], [2.26, 5.85, 40.05], [3.81, 3.37, 38.05], [0.73, 3.38, 38.05], [5.34, 5.91, 38.05], [2.27, 5.99, 36.08], [2.27, 2.53, 35.49], [5.35, 4.11, 34.84], [0.77, 1.54, 32.99], [3.77, 1.54, 32.89], [2.29, 4.16, 32.97], [5.37, 4.08, 31.49], [5.43, 0.92, 30.3], [3.07, 3.07, 28.56]], "relaxed_positions_A": [[3.07, 5.05, 7.29], [6.15, 5.06, 7.78], [6.14, 6.53, 9.19], [0.0, 3.6, 9.19], [6.15, 7.93, 10.66], [3.07, 8.15, 10.61], [3.08, 1.96, 10.62], [6.14, 2.19, 10.67], [6.15, 6.51, 12.12], [6.15, 3.62, 12.11], [0.0, 10.12, 12.5], [3.07, 10.11, 12.75], [6.14, 5.06, 13.56], [3.07, 5.07, 13.67], [3.07, 1.44, 14.21], [3.07, 8.67, 14.22], [3.07, 2.89, 15.66], [6.15, 3.06, 15.66], [0.0, 7.06, 15.67], [3.07, 7.23, 15.68], [3.07, 1.45, 17.11], [3.07, 8.68, 17.12], [3.07, 5.05, 17.67], [0.0, 5.05, 17.83], [3.07, 0.01, 18.56], [6.15, 0.01, 18.73], [0.0, 6.5, 19.27], [0.0, 3.61, 19.28], [0.0, 7.95, 20.72], [3.07, 8.12, 20.72], [3.07, 2.0, 20.73], [0.0, 2.17, 20.74], [0.0, 6.51, 22.17], [6.15, 3.62, 22.18], [6.07, 10.11, 22.67], [2.91, 0.2, 23.02], [0.04, 5.06, 23.62], [3.16, 5.08, 24.23], [3.02, 1.46, 24.62], [2.99, 8.77, 24.39], [3.2, 2.59, 26.34], [0.08, 2.96, 25.56], [0.14, 6.82, 25.83], [3.28, 7.4, 25.83], [0.13, 4.39, 28.6], [2.9, 7.15, 28.03], [0.17, 9.33, 29.5], [4.88, 9.92, 26.96], [3.79, -0.03, 43.09], [0.76, -0.03, 43.09], [2.28, 7.56, 43.06], [5.35, 7.6, 41.18], [2.28, 9.21, 40.56], [5.35, 0.68, 40.03], [0.75, 8.33, 38.04], [3.82, 8.33, 38.04], [2.29, 0.74, 38.03], [5.36, 0.82, 36.06], [5.36, 7.49, 35.48], [2.27, 9.15, 34.87], [3.8, 6.7, 32.89], [0.77, 6.69, 32.89], [5.35, 9.18, 32.94], [2.14, 9.39, 30.63], [2.27, 5.82, 30.31], [5.4, 7.29, 29.85], [0.72, 5.03, 43.09], [3.83, 5.03, 43.09], [5.35, 2.5, 43.06], [2.28, 2.54, 41.18], [5.35, 4.15, 40.56], [2.28, 5.74, 40.03], [3.83, 3.27, 38.04], [0.75, 3.27, 38.04], [5.36, 5.8, 38.03], [2.29, 5.88, 36.06], [2.29, 2.43, 35.48], [5.39, 4.13, 34.88], [0.78, 1.52, 32.95], [3.8, 1.53, 32.91], [2.31, 4.12, 32.93], [5.39, 3.98, 31.29], [5.4, 0.83, 30.22], [3.08, 3.06, 28.48]], "largest_force_eV_per_A": 0.066}, "notes_on_the_results": {"warnings": ["The Fermi level has reached r²SCAN's own conduction band, whose carriers hold it back, so the barriers are less sure. The edges are read just behind the relaxed atoms.", "The joined cell has rearranged, moving an atom of Ag in CsAgO by 4.4 Å and an atom of Pr in PrMg₂ by 1.7 Å, and another search could end elsewhere.", "The crystals have begun to react or mix, and the values include that. These atoms have lost at least half of their shortest bonds to their own crystal, and are bonded to the other: 1 O of CsAgO (from Ag to Pr), 1 Ag of CsAgO (from O to Pr), 1 Ag of CsAgO (from O to Mg), 1 O of CsAgO (from Ag to Mg) and 1 Pr of PrMg₂ (from Mg to O)."]}, "run_times": ["structure search with the learned potential PET-MAD and D3 (84 atoms): 314 s on 16 vCPUs (AMD EPYC).", "r²SCAN+rVV10 potentials and edges of a bulk crystal in our DFT code (12 atoms): 8 s on 16 vCPUs (AMD EPYC).", "HSE06 band edges of a bulk crystal in our DFT code (12 atoms): 19 s on 16 vCPUs (AMD EPYC).", "r²SCAN+rVV10 relaxation of a slab in our DFT code, 5 runs (36 to 84 atoms): 43 to 458 s each on 16 vCPUs (AMD EPYC).", "r²SCAN+rVV10 single point of a slab in our DFT code, 5 runs (36 to 84 atoms): 34 to 418 s each on 16 vCPUs (AMD EPYC, Intel Xeon)."]}